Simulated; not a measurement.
{"series": "Paramagnetic Re on a cation's site, where that cation's formal charge and the defect's charge add to +2, with S = 1/2", "what_changes": "the host or the site, and with them perhaps the atom that holds the spin", "about": "These values are gathered from the members' own records, and the series may have further members that aren't given here. A pair of members is compared in the methods that have both. The methods disagree on it if two put it in opposite orders, each by more than any stated margin, and it's otherwise too close to tell if one is within that margin. Signs are counted likewise. A percentage is null where the mean size is within the margin. Agreement between methods doesn't show that they're right.", "quantities": [{"quantity": "the net spin in the space that is nearer to the guest than to any other atom, in electrons", "methods_and_checks": ["These are calculated by DFT in VASP, in HSE06, a dielectric-dependent PBE0, r²SCAN and PBEsol, all at HSE06's static structure, with no spin–orbit coupling. Even in the hybrids, a small isotropic part can be off by tens of per cent or more for that reason, as each record's tests on radicals show. Each cell has one k-point. For the same spin density a coupling goes as 1/S. Against measured couplings, HSE06's median error in size was 7% for nuclei other than transition-metal guests' own, which passed our check, and 39% for those, which missed it: d³ and d⁵ ions were too small, and the d⁷ and d⁸ ions of Co, Ni and Cu too large."], "members": [{"member": "Re_Al(-1) in α-Al₂O₃", "HSE06": 0.777, "DD-PBE0": 0.784, "r²SCAN": 0.771, "PBEsol": 0.741}, {"member": "Re_Ga(-1) in zinc-blende GaP", "HSE06": 0.474, "DD-PBE0": 0.426, "r²SCAN": 0.431, "PBEsol": 0.362}, {"member": "Re_Mg(0) in rock-salt MgO", "HSE06": 0.784, "DD-PBE0": 0.793, "r²SCAN": 0.77, "PBEsol": 0.74}], "agreement": {"margin": 0.02, "all methods": {"on_each_member's_sign": {"agree": 3, "disagree": 0}, "on_each_pair's_order": {"agree": 2, "disagree": 0, "too_close_to_tell": 1}}, "DD-PBE0 against HSE06": {"on_each_member's_sign": {"agree": 3, "disagree": 0}, "on_each_pair's_order": {"agree": 2, "disagree": 0, "too_close_to_tell": 1}, "mean_difference": -0.0107, "mean_absolute_difference_as_percent_of_the_mean_size": 3.1, "mean_absolute_difference_in_changes_between_members_as_percent_of_their_mean_size": 18.4}, "r²SCAN against HSE06": {"on_each_member's_sign": {"agree": 3, "disagree": 0}, "on_each_pair's_order": {"agree": 2, "disagree": 0, "too_close_to_tell": 1}, "mean_difference": -0.021, "mean_absolute_difference_as_percent_of_the_mean_size": 3.1, "mean_absolute_difference_in_changes_between_members_as_percent_of_their_mean_size": 11.9}, "PBEsol against HSE06": {"on_each_member's_sign": {"agree": 3, "disagree": 0}, "on_each_pair's_order": {"agree": 2, "disagree": 0, "too_close_to_tell": 1}, "mean_difference": -0.064, "mean_absolute_difference_as_percent_of_the_mean_size": 9.4, "mean_absolute_difference_in_changes_between_members_as_percent_of_their_mean_size": 24.5}}}]}